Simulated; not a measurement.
{"series": "Wet etching by F⁻, with 3 further water molecules: Ge(OH)–GeH₃, with SiH₃ or GeH₃ on the centre", "what_changes": "the number of GeH₃ groups on the centre", "about": "These values are gathered from the members' own records, and the series may have further members that aren't given here. A pair of members is compared in the methods that have both. The methods disagree on it if two put it in opposite orders, each by more than any stated margin, and it's otherwise too close to tell if one is within that margin. Signs are counted likewise. A percentage is null where the mean size is within the margin. Agreement between methods doesn't show that they're right.", "quantities": [{"quantity": "the free-energy barrier at 25 °C, in kJ/mol, as the largest rise from the separate reactants, their complex or an intermediate", "methods_and_checks": ["Each cluster is a free molecule, whose name gives the bond that breaks after a dash, or as atoms 1 and 2 of its SMILES, and one step's rate isn't a film's etch rate. The functionals' values are def2-TZVPD single points by PySCF 2.15.1, in SMD water unless another continuum is named, on B3LYP-D4's structures, which a learned potential proposed, and with B3LYP-D4's vibrations. Any CCSD(T) is Psi4 1.11's DLPNO, with MP2's correction to the basis limit and ωB97M-V's solvation. The separate reactants are the cluster alone, and the etchant with its waters, each at 1 mol/L but for water, which is pure. Every method's barrier is along the path whose top is the lowest found by ωB97M-V, though it may start from a minimum beside that path, and every method's highest free energy is on that same path, which needn't be the lowest by the other methods. These calculations missed their check against measurements. ωB97M-V's barriers are 13 kJ/mol (17%) off on average for molecules in water, and order 49 of 53 clearly different pairs rightly, but its differences are about as far off as the measured ones are large. Against films' etch rates it's 27 kJ/mol (30%) off for Si, Ge and their compounds, and 44 (54%) too low for metals' oxides. It orders only 24 of 35 clear pairs of films rightly, and wrongly makes nitride faster than silica in dilute HF, and Ge slower than Si in H₂O₂."], "members": [{"member": "Ge(SiH₃)₂(OH)–GeH₃", "note": "Direct.", "ωB97M-V": 131.3, "PBE0-D3(BJ)": 130.8, "r²SCAN-D4": 119.8, "LC-ωPBE-D3(BJ)": 145.5, "ωB97M-V in C-PCM": 119.3}, {"member": "Ge(GeH₃)(SiH₃)(OH)–GeH₃", "note": "Direct. Its record lists a doubt.", "ωB97M-V": 132.2, "PBE0-D3(BJ)": 131.5, "r²SCAN-D4": 120.0, "LC-ωPBE-D3(BJ)": 146.1, "ωB97M-V in C-PCM": 123.5}, {"member": "Ge(GeH₃)₂(OH)–GeH₃", "note": "Direct.", "ωB97M-V": 129.8, "PBE0-D3(BJ)": 129.1, "r²SCAN-D4": 113.9, "LC-ωPBE-D3(BJ)": 143.0, "ωB97M-V in C-PCM": 123.1}], "agreement": {"margin": 4.0, "all methods": {"on_each_member's_sign": {"agree": 3, "disagree": 0}, "on_each_pair's_order": {"agree": 0, "disagree": 0, "too_close_to_tell": 3}}, "PBE0-D3(BJ) against ωB97M-V": {"on_each_member's_sign": {"agree": 3, "disagree": 0}, "on_each_pair's_order": {"agree": 0, "disagree": 0, "too_close_to_tell": 3}, "mean_difference": -0.633, "mean_absolute_difference_as_percent_of_the_mean_size": 0.5, "mean_absolute_difference_in_changes_between_members_as_percent_of_their_mean_size": null}, "r²SCAN-D4 against ωB97M-V": {"on_each_member's_sign": {"agree": 3, "disagree": 0}, "on_each_pair's_order": {"agree": 0, "disagree": 0, "too_close_to_tell": 3}, "mean_difference": -13.2, "mean_absolute_difference_as_percent_of_the_mean_size": 10.1, "mean_absolute_difference_in_changes_between_members_as_percent_of_their_mean_size": null}, "LC-ωPBE-D3(BJ) against ωB97M-V": {"on_each_member's_sign": {"agree": 3, "disagree": 0}, "on_each_pair's_order": {"agree": 0, "disagree": 0, "too_close_to_tell": 3}, "mean_difference": 13.8, "mean_absolute_difference_as_percent_of_the_mean_size": 10.5, "mean_absolute_difference_in_changes_between_members_as_percent_of_their_mean_size": null}, "ωB97M-V in C-PCM against ωB97M-V": {"on_each_member's_sign": {"agree": 3, "disagree": 0}, "on_each_pair's_order": {"agree": 0, "disagree": 0, "too_close_to_tell": 3}, "mean_difference": -9.13, "mean_absolute_difference_as_percent_of_the_mean_size": 7.0, "mean_absolute_difference_in_changes_between_members_as_percent_of_their_mean_size": null}}}, {"quantity": "the path's highest free energy above the separate reactants at 25 °C, in kJ/mol", "methods_and_checks": ["Each cluster is a free molecule, whose name gives the bond that breaks after a dash, or as atoms 1 and 2 of its SMILES, and one step's rate isn't a film's etch rate. The functionals' values are def2-TZVPD single points by PySCF 2.15.1, in SMD water unless another continuum is named, on B3LYP-D4's structures, which a learned potential proposed, and with B3LYP-D4's vibrations. Any CCSD(T) is Psi4 1.11's DLPNO, with MP2's correction to the basis limit and ωB97M-V's solvation. The separate reactants are the cluster alone, and the etchant with its waters, each at 1 mol/L but for water, which is pure. Every method's barrier is along the path whose top is the lowest found by ωB97M-V, though it may start from a minimum beside that path, and every method's highest free energy is on that same path, which needn't be the lowest by the other methods. These calculations missed their check against measurements. ωB97M-V's barriers are 13 kJ/mol (17%) off on average for molecules in water, and order 49 of 53 clearly different pairs rightly, but its differences are about as far off as the measured ones are large. Against films' etch rates it's 27 kJ/mol (30%) off for Si, Ge and their compounds, and 44 (54%) too low for metals' oxides. It orders only 24 of 35 clear pairs of films rightly, and wrongly makes nitride faster than silica in dilute HF, and Ge slower than Si in H₂O₂."], "members": [{"member": "Ge(SiH₃)₂(OH)–GeH₃", "ωB97M-V": 131.3, "PBE0-D3(BJ)": 130.8, "r²SCAN-D4": 119.8, "LC-ωPBE-D3(BJ)": 145.5, "ωB97M-V in C-PCM": 119.3}, {"member": "Ge(GeH₃)(SiH₃)(OH)–GeH₃", "ωB97M-V": 132.2, "PBE0-D3(BJ)": 131.5, "r²SCAN-D4": 120.0, "LC-ωPBE-D3(BJ)": 146.1, "ωB97M-V in C-PCM": 123.5}, {"member": "Ge(GeH₃)₂(OH)–GeH₃", "ωB97M-V": 129.8, "PBE0-D3(BJ)": 129.1, "r²SCAN-D4": 113.9, "LC-ωPBE-D3(BJ)": 143.0, "ωB97M-V in C-PCM": 123.1}], "agreement": {"margin": 4.0, "all methods": {"on_each_member's_sign": {"agree": 3, "disagree": 0}, "on_each_pair's_order": {"agree": 0, "disagree": 0, "too_close_to_tell": 3}}, "PBE0-D3(BJ) against ωB97M-V": {"on_each_member's_sign": {"agree": 3, "disagree": 0}, "on_each_pair's_order": {"agree": 0, "disagree": 0, "too_close_to_tell": 3}, "mean_difference": -0.633, "mean_absolute_difference_as_percent_of_the_mean_size": 0.5, "mean_absolute_difference_in_changes_between_members_as_percent_of_their_mean_size": null}, "r²SCAN-D4 against ωB97M-V": {"on_each_member's_sign": {"agree": 3, "disagree": 0}, "on_each_pair's_order": {"agree": 0, "disagree": 0, "too_close_to_tell": 3}, "mean_difference": -13.2, "mean_absolute_difference_as_percent_of_the_mean_size": 10.1, "mean_absolute_difference_in_changes_between_members_as_percent_of_their_mean_size": null}, "LC-ωPBE-D3(BJ) against ωB97M-V": {"on_each_member's_sign": {"agree": 3, "disagree": 0}, "on_each_pair's_order": {"agree": 0, "disagree": 0, "too_close_to_tell": 3}, "mean_difference": 13.8, "mean_absolute_difference_as_percent_of_the_mean_size": 10.5, "mean_absolute_difference_in_changes_between_members_as_percent_of_their_mean_size": null}, "ωB97M-V in C-PCM against ωB97M-V": {"on_each_member's_sign": {"agree": 3, "disagree": 0}, "on_each_pair's_order": {"agree": 0, "disagree": 0, "too_close_to_tell": 3}, "mean_difference": -9.13, "mean_absolute_difference_as_percent_of_the_mean_size": 7.0, "mean_absolute_difference_in_changes_between_members_as_percent_of_their_mean_size": null}}}]}